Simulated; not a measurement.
{"material": "Pm-3m MgAu(111) on Fdd2 PtF₄(010)", "family": "metals on semiconductors and insulators", "design": {"substrate": "PtF4", "film": "MgAu", "fit": 1}, "method": "Our DFT code. r²SCAN+rVV10 with PAW at 480 eV and a dipole correction, on two stoichiometric slabs that meet at one interface, in vacuum. A metal's slab is about 12 Å thick, and another's about 18 to 22 Å, or less in the densest crystals. The learned potential PET-MAD, with D3, thins the strained film, relaxes each slab's far face, and searches the placings of a few stored endings. It moves a magnetic metal, and some other magnets, only as a whole, and those thin as a usual metal does. For up to three pairs of endings, DFT then relaxes up to 6 Å on each side of the interface, with the rest of the film rigid, and the same atoms of each slab alone. The values are those of the pair with the highest work of separation less the cost of its two cuts, which is the potential's less what the bare slabs gain in DFT. Band edges are the unstrained bulk crystals' in HSE06, plus spin–orbit shifts from r²SCAN in VASP where an element is as heavy as Cu (in a magnet, only with Se, Br, Te or I). They are lined up by the atoms' potentials in each slab's middle, and followed to the interface along any field there. Where a metal's carriers enter r²SCAN's own bands, they are read just behind the relaxed atoms. The crystals were relaxed once beforehand in VASP's r²SCAN+rVV10, and PET-MAD ranked their faces.", "check_against_measurements": {"summary": "The barriers were compared with published measurements on 249 pairs, whatever face was measured and with a pair's two barriers related by its measured gap, and were 0.45 eV off for electrons and 0.53 for holes (root mean square), with the largest misses on wide gaps. Their differences between two substrates under one metal beat predicting none, though for electrons only narrowly without the gaps of over 5 eV, but those between two metals on one substrate didn't: they were 0.44 eV off against 0.38, though 70% of those measured at 0.2 eV or more had the right sign. The works were compared with those of 62 pairs, mostly from liquid drops on ceramics or glass and then raised by 28% (the median by which the solid metals' calculated surface energies exceed their liquids' measured surface tensions), and were 0.76 J/m² too high on average, most of all on nitrides, SiC and diamond, and their differences were worse than predicting none (1.04 against 0.54 J/m²). The dipole is unchecked. Where two metals' barriers were calculated to differ by 0.65 eV or more, the measured difference was typically a third of that, so a ranking of metals is the calculation's, and may not hold in real contacts. The 25 electron barriers that were calculated at 0.6 eV or less, with 1.5 eV or more for holes, were 0.5 eV too low on average. About a fifth of the library was added after this comparison: most of its magnets, ordered alloys and semimetals, every crystal of over 24 atoms, and those with Pr, Nd or a noble gas. Eleven electron barriers with those metals, seven of them Cr's, were then 0.77 eV off, or 0.43 without Cr on BN, which was 2.2 eV too low. Three more were stopped unfinished.", "properties": {"electron barrier": {"bar": "missed, with an error in a change of substrate of 0.63 eV, against a bar of 0.40 and 1.31 for predicting no change", "least_change_taken_as_resolved": "0.65 eV"}, "hole barrier": {"bar": "missed, with an error in a change of substrate of 0.80 eV, against a bar of 0.40 and 1.71 for predicting no change", "least_change_taken_as_resolved": "0.8 eV"}}, "failed": {"a barrier's change between two metals on one substrate": "an error of 0.44 eV, against a bar of 0.40 and 0.38 for predicting no change", "work of separation": "an error in a change of 1.04 J/m², against a bar of 0.45 and 0.54 for predicting no change"}}, "known_limit": "Against measurements of liquid metals on crystals with a gap, this method's works of separation did worse than predicting no change. They are those of ideal, clean faces, and can be many times the measured ones, above all on diamond, SiC and nitrides.", "no_result": "In the learned potential PET-MAD the two crystals' atoms mix at once, so the search found no abrupt interface.", "run_times": ["r²SCAN+rVV10 potentials and edges of a bulk crystal in our DFT code (10 atoms): 12 s on 16 vCPUs (AMD EPYC).", "HSE06 band edges of a bulk crystal in our DFT code (10 atoms): 19 s on 16 vCPUs (AMD EPYC)."]}